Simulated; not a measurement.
{"material": "P-6m2 WN(0001) on Cmc2₁ Si₂N₂O(010)", "family": "metals on semiconductors and insulators", "design": {"substrate": "Si2N2O", "film": "WN", "fit": 1}, "method": "One abrupt interface between two stoichiometric slabs in vacuum, at 0 K, with the film strained to the substrate. Indices are on the axes of each space group's standard setting. Each crystal was relaxed beforehand in r²SCAN+rVV10 in VASP. The learned potential PET-MAD ranked its faces and endings, and with D3 chose the arrangement, and but for magnetic metals and some other magnets set the film's thinning and inner displacements and each slab's far face, which DFT holds as they are. r²SCAN+rVV10 in our DFT code (PAW, 480 eV, dipole correction) relaxed up to 6 Å on each side of the interface, and the same atoms of each slab alone, for up to three pairs of endings. The values are those of the pair with the highest work of separation less the cost of its two cuts, which is the potential's less what the bare slabs gain in DFT. Band edges are those of the unstrained bulk crystals in HSE06, plus any spin–orbit shift from r²SCAN in VASP, lined up by the atoms' potentials in each slab's middle, and followed to the interface along any field there.", "check_against_measurements": {"summary": "The barriers were compared with published measurements on 249 pairs, whatever face was measured and with a pair's two barriers related by its measured gap, and were 0.45 eV off for electrons and 0.53 for holes (root mean square), with the largest misses on wide gaps. Their differences between two substrates under one metal beat predicting none, though for electrons only narrowly without the gaps of over 5 eV, but those between two metals on one substrate didn't: they were 0.44 eV off against 0.38, though 70% of those measured at 0.2 eV or more had the right sign. The works were compared with those of 62 pairs, mostly from liquid drops on ceramics or glass and then raised by 28% (the median by which the solid metals' calculated surface energies exceed their liquids' measured surface tensions), and were 0.76 J/m² too high on average, most of all on nitrides, SiC and diamond, and their differences were worse than predicting none (1.04 against 0.54 J/m²). The dipole is unchecked. Where two metals' barriers were calculated to differ by 0.65 eV or more, the measured difference was typically a third of that, so a ranking of metals is the calculation's, and may not hold in real contacts. The 25 electron barriers that were calculated at 0.6 eV or less, with 1.5 eV or more for holes, were 0.5 eV too low on average. About a fifth of the library was added after this comparison: most of its magnets, ordered alloys and semimetals, every crystal of over 24 atoms, and those with Pr, Nd or a noble gas. Eleven electron barriers with those metals, seven of them Cr's, were then 0.77 eV off, or 0.43 without Cr on BN, which was 2.2 eV too low. Three more were stopped unfinished.", "properties": {"electron barrier": {"bar": "missed, with an error in a change of substrate of 0.63 eV, against a bar of 0.40 and 1.31 for predicting no change", "least_change_taken_as_resolved": "0.65 eV"}, "hole barrier": {"bar": "missed, with an error in a change of substrate of 0.80 eV, against a bar of 0.40 and 1.71 for predicting no change", "least_change_taken_as_resolved": "0.8 eV"}}, "failed": {"a barrier's change between two metals on one substrate": "an error of 0.44 eV, against a bar of 0.40 and 0.38 for predicting no change", "work of separation": "an error in a change of 1.04 J/m², against a bar of 0.45 and 0.54 for predicting no change"}}, "known_limit": "Against measurements of liquid metals on crystals with a gap, this method's works of separation did worse than predicting no change. They are those of ideal, clean faces, and can be many times the measured ones, above all on diamond, SiC and nitrides.", "warnings": ["Nothing tests how far the two crystals would react in time, or whether this interface could be grown. Other faces, endings or oxygen contents can give very different values."], "substrate": {"formula": "Si2N2O", "space_group": "Cmc2_1", "lattice_lengths_A": [8.874, 5.489, 4.849], "face": "(010)", "cells_in_the_ending": 1, "outer_planes_before_relaxing": "Si₂N₂, O at 0.5 Å, O at 0.9 Å, Si₂N₂ at 1.3 Å", "on_the_relaxed_bare_face": "each element's outermost atom lies at a depth of 0.0 Å for N, 0.0 Å for O and 0.4 Å for Si", "hse06_gap_eV": 6.65, "r2scan_rvv10_gap_without_spin_orbit_coupling_eV": 5.54, "spin_orbit_coupling_included": false, "bare_ionisation_energy_eV": 7.91, "bare_electron_affinity_eV": 1.26}, "film": {"formula": "WN", "space_group": "P-6m2", "lattice_lengths_A": [2.845, 2.845, 2.888], "face": "(0001)", "cells_in_the_ending": 1, "outer_planes_before_relaxing": "W, N at 1.4 Å, W at 2.9 Å", "on_the_relaxed_bare_face": "each element's outermost atom lies at a depth of 0.0 Å for W and 1.4 Å for N", "note": "The lattice lengths are the unstrained crystal's, and the bare levels the strained film's.", "bare_work_function_eV": 5.26}, "fit": "6 cells of WN(0001) on 1 of Si₂N₂O(010), with [10-10] along [001], in 43.0 Å² and 118 atoms; the film is strained by +4.0% and −1.6% in the plane and −0.8% along its normal", "values": {"electron_barrier_eV": 3.86, "hole_barrier_eV": 2.79, "work_of_separation_J_per_m2": 3.3, "shortest_distance_across_A": 2.02, "interface_dipole_eV": 0.14}, "standard_errors": {"work_of_separation_J_per_m2": 0.09, "interface_dipole_eV": 0.25, "shortest_distance_across_A": 0.05}, "definitions": {"electron_barrier_eV": "The substrate's conduction edge less the Fermi level.", "hole_barrier_eV": "The Fermi level less the substrate's valence edge.", "work_of_separation_J_per_m2": "The energy to part the interface into two relaxed slabs, with the film still strained.", "shortest_distance_across_A": "The shortest distance between an atom of the substrate and one of the film.", "interface_dipole_eV": "How far joining raises the film's levels against the substrate's, from where a common vacuum level puts them.", "standard_errors": "Rough allowances for tied endings, a field in a slab, charge in r²SCAN's bands or a semimetal's gap on the k-mesh. They aren't statistical, and leave out the method's own error."}, "search": ["the learned potential PET-MAD, with D3's dispersion, relaxed 64 placings of 4 pairs of endings, and has a work of separation of 2.81 J/m² for this one", "Si₂N₂O ends, before relaxing and in one cell of its face, in Si₂N₂, O at 0.5 Å, O at 0.9 Å, Si₂N₂ at 1.3 Å", "WN ends, before relaxing and in one cell of its face, in W, N at 1.4 Å, W at 2.9 Å"], "other_endings": ["in the same DFT with Si₂N₂O ending in O, Si₂N₂ at 0.4 Å, Si₂N₂ at 1.9 Å, O at 2.3 Å, which ranks 0.02 J/m² behind: electron barrier 3.87 eV, hole barrier 2.78 eV, dipole +0.63 eV and work of separation 3.49 J/m², with a bare ionisation energy of 7.41 eV for Si₂N₂O and W–N nearest across (its joined cell's furthest atom, of W, moved 0.44 Å)", "another pair of endings ties with the first, in this ranking or in the potential's alone, so its values could have come first"], "bonding": "shortest distance across 2.02 Å (W–N, the film's atom first); contacts within 1.17 times their covalent radii and 0.7 Å of both atoms' shortest: W–N 4.6 per nm² at 2.02 Å, W–O 4.6 per nm² at 2.16–2.65 Å, W–Si 9.3 per nm² at 2.57–2.72 Å", "structure": {"cell_A": [[4.849, 0.0, 0.0], [0.0, 8.874, 0.0], [0.0, 0.0, 43.2]], "symbols": "N N Si Si O O Si Si N N N N Si Si O O Si Si N N N N Si Si O O Si Si N N N N Si Si O O Si Si N N N N Si Si O O Si Si N N N N Si Si O O Si Si N N N N Si Si O O Si Si N N N W N W N W N W N W N W N W N W N W N W N W N W N W N W N W N W N W N W N W N W N W N W N W N W", "substrate_atoms": 70, "positions_from_the_learned_potential_A": [[3.15, 6.3, 6.82], [3.15, 2.57, 6.83], [4.65, 5.89, 7.18], [4.65, 2.98, 7.18], [0.42, 4.44, 6.81], [2.53, 0.0, 7.72], [2.44, 7.27, 7.99], [2.44, 1.61, 7.99], [0.77, 6.82, 8.2], [0.77, 2.06, 8.21], [3.17, 1.9, 9.57], [3.17, 6.98, 9.57], [4.85, 1.57, 9.7], [4.85, 7.3, 9.7], [0.31, 8.87, 9.94], [2.67, 4.44, 10.44], [2.43, 2.86, 10.79], [2.43, 6.02, 10.79], [0.75, 2.5, 10.94], [0.75, 6.38, 10.94], [3.17, 6.37, 12.3], [3.17, 2.51, 12.3], [4.85, 6.0, 12.45], [4.85, 2.87, 12.45], [0.25, 4.44, 12.79], [2.68, 0.0, 13.2], [2.42, 7.31, 13.54], [2.42, 1.57, 13.54], [0.75, 6.94, 13.68], [0.75, 1.93, 13.68], [3.17, 1.93, 15.05], [3.17, 6.94, 15.05], [4.85, 1.57, 15.2], [4.85, 7.31, 15.2], [0.25, 0.0, 15.54], [2.68, 4.44, 15.94], [2.42, 2.87, 16.28], [2.42, 6.0, 16.28], [0.75, 2.51, 16.43], [0.75, 6.37, 16.43], [3.17, 6.37, 17.79], [3.17, 2.51, 17.79], [4.85, 6.0, 17.94], [4.85, 2.87, 17.94], [0.25, 4.44, 18.28], [2.68, 0.0, 18.68], [2.42, 7.31, 19.02], [2.42, 1.57, 19.02], [0.75, 6.94, 19.17], [0.75, 1.93, 19.17], [3.17, 1.93, 20.54], [3.17, 6.95, 20.54], [0.0, 1.57, 20.69], [0.0, 7.3, 20.68], [0.26, 8.87, 21.03], [2.73, 4.44, 21.47], [2.43, 2.87, 21.77], [2.43, 6.0, 21.77], [0.74, 2.57, 21.88], [0.74, 6.3, 21.88], [3.19, 6.4, 23.27], [3.19, 2.47, 23.27], [0.01, 6.03, 23.43], [0.01, 2.85, 23.43], [0.31, 4.44, 23.88], [2.9, 0.0, 24.57], [2.48, 7.2, 24.64], [2.48, 1.68, 24.64], [0.74, 7.15, 24.5], [0.74, 1.73, 24.5], [1.25, 0.0, 36.39], [2.92, 0.0, 35.28], [1.34, 8.87, 33.73], [2.99, 8.87, 32.38], [1.36, 8.87, 30.99], [2.98, 0.0, 29.55], [1.39, 8.87, 28.21], [3.04, 0.0, 26.72], [1.25, 2.96, 36.39], [2.92, 2.96, 35.28], [1.34, 2.96, 33.73], [2.99, 2.96, 32.38], [1.35, 2.95, 30.97], [2.97, 2.94, 29.54], [1.3, 2.93, 28.19], [2.99, 2.95, 26.79], [3.68, 1.48, 36.39], [0.49, 1.48, 35.28], [3.76, 1.48, 33.73], [0.56, 1.48, 32.38], [3.78, 1.48, 30.97], [0.57, 1.45, 29.51], [3.79, 1.43, 28.16], [0.46, 1.69, 26.46], [1.25, 5.92, 36.39], [2.92, 5.92, 35.28], [1.34, 5.91, 33.73], [2.99, 5.91, 32.38], [1.35, 5.92, 30.97], [2.97, 5.94, 29.54], [1.3, 5.94, 28.19], [3.0, 5.93, 26.78], [3.68, 4.44, 36.39], [0.49, 4.44, 35.28], [3.76, 4.44, 33.73], [0.56, 4.43, 32.38], [3.77, 4.43, 30.97], [0.56, 4.44, 29.54], [3.75, 4.44, 28.22], [0.48, 4.44, 26.75], [3.68, 7.4, 36.39], [0.49, 7.4, 35.28], [3.76, 7.39, 33.73], [0.56, 7.39, 32.38], [3.78, 7.39, 30.97], [0.57, 7.42, 29.51], [3.79, 7.44, 28.16], [0.46, 7.19, 26.46]], "relaxed_positions_A": [[3.15, 6.3, 6.82], [3.15, 2.57, 6.83], [4.65, 5.89, 7.18], [4.65, 2.98, 7.18], [0.42, 4.44, 6.81], [2.53, 0.0, 7.72], [2.44, 7.27, 7.99], [2.44, 1.61, 7.99], [0.77, 6.82, 8.2], [0.77, 2.06, 8.21], [3.17, 1.9, 9.57], [3.17, 6.98, 9.57], [4.85, 1.57, 9.7], [4.85, 7.3, 9.7], [0.31, 8.87, 9.94], [2.67, 4.44, 10.44], [2.43, 2.86, 10.79], [2.43, 6.02, 10.79], [0.75, 2.5, 10.94], [0.75, 6.38, 10.94], [3.17, 6.37, 12.3], [3.17, 2.51, 12.3], [4.85, 6.0, 12.45], [4.85, 2.87, 12.45], [0.25, 4.44, 12.79], [2.68, 0.0, 13.2], [2.42, 7.31, 13.54], [2.42, 1.57, 13.54], [0.75, 6.94, 13.68], [0.75, 1.93, 13.68], [3.17, 1.93, 15.05], [3.17, 6.94, 15.05], [4.85, 1.57, 15.2], [4.85, 7.31, 15.2], [0.25, 0.0, 15.54], [2.68, 4.44, 15.94], [2.42, 2.87, 16.28], [2.42, 6.0, 16.28], [0.75, 2.51, 16.43], [0.75, 6.37, 16.43], [3.17, 6.37, 17.79], [3.17, 2.51, 17.79], [4.85, 6.0, 17.94], [4.85, 2.87, 17.94], [0.25, 4.44, 18.28], [2.68, 0.0, 18.68], [2.42, 7.31, 19.02], [2.42, 1.57, 19.02], [0.75, 6.94, 19.17], [0.75, 1.93, 19.17], [3.17, 1.91, 20.54], [3.17, 6.96, 20.54], [0.01, 1.57, 20.69], [0.01, 7.3, 20.69], [0.28, 8.87, 21.05], [2.74, 4.44, 21.41], [2.43, 2.88, 21.75], [2.43, 5.99, 21.75], [0.74, 2.59, 21.89], [0.74, 6.29, 21.89], [3.19, 6.37, 23.26], [3.19, 2.51, 23.26], [0.02, 6.02, 23.44], [0.02, 2.85, 23.44], [0.32, 4.44, 23.98], [2.91, 0.0, 24.5], [2.46, 7.21, 24.58], [2.45, 1.67, 24.58], [0.73, 7.16, 24.48], [0.73, 1.71, 24.49], [1.24, 0.01, 36.33], [2.91, 0.0, 35.22], [1.33, 8.88, 33.67], [2.98, 8.88, 32.32], [1.33, 8.88, 30.95], [2.91, 0.0, 29.49], [1.31, 8.88, 28.05], [3.03, 0.0, 26.66], [1.24, 2.96, 36.33], [2.91, 2.96, 35.22], [1.33, 2.96, 33.67], [2.98, 2.96, 32.32], [1.34, 2.95, 30.91], [2.95, 2.93, 29.44], [1.24, 2.95, 28.07], [2.98, 2.95, 26.74], [3.67, 1.49, 36.33], [0.48, 1.48, 35.22], [3.76, 1.48, 33.67], [0.55, 1.48, 32.32], [3.75, 1.48, 30.9], [0.54, 1.45, 29.44], [3.77, 1.41, 28.04], [0.51, 1.57, 26.49], [1.24, 5.92, 36.33], [2.91, 5.92, 35.22], [1.33, 5.92, 33.67], [2.98, 5.92, 32.32], [1.34, 5.92, 30.91], [2.95, 5.95, 29.44], [1.24, 5.93, 28.07], [2.98, 5.92, 26.74], [3.67, 4.44, 36.33], [0.48, 4.44, 35.22], [3.76, 4.44, 33.67], [0.55, 4.44, 32.32], [3.74, 4.44, 30.92], [0.53, 4.44, 29.48], [3.74, 4.44, 28.16], [0.51, 4.44, 26.62], [3.67, 7.4, 36.33], [0.48, 7.4, 35.22], [3.76, 7.4, 33.67], [0.55, 7.4, 32.32], [3.75, 7.4, 30.9], [0.54, 7.43, 29.44], [3.76, 7.47, 28.04], [0.51, 7.3, 26.49]], "largest_force_eV_per_A": 0.054}, "run_times": ["structure search with the learned potential PET-MAD and D3 (118 atoms): 555 s on 16 vCPUs (AMD EPYC).", "r²SCAN+rVV10 potentials and edges of a bulk crystal in our DFT code (10 atoms): 12 s on 16 vCPUs (AMD EPYC).", "HSE06 band edges of a bulk crystal in our DFT code (10 atoms): 7 s on 16 vCPUs (AMD EPYC).", "r²SCAN+rVV10 relaxation of a slab in our DFT code, 5 runs (48 to 118 atoms): 46 to 473 s each on 16 vCPUs (AMD EPYC, Intel Xeon).", "r²SCAN+rVV10 single point of a slab in our DFT code, 5 runs (48 to 118 atoms): 36 to 301 s each on 16 vCPUs (AMD EPYC, Intel Xeon)."]}